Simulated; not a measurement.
{"material": "Fm-3m Co(100) on I4mm BaSrTi₂O₆(110) [perovskite (100)]", "family": "metals on semiconductors and insulators", "design": {"substrate": "BaSrTi2O6", "film": "Co Fm-3m", "fit": 1}, "method": "One abrupt interface between two stoichiometric slabs in vacuum, at 0 K, with the film strained to the substrate. Indices are on the axes of each space group's standard setting. Each crystal was relaxed beforehand in r²SCAN+rVV10 in VASP. The learned potential PET-MAD ranked its faces and endings, and with D3 chose the arrangement, and but for magnetic metals and some other magnets set the film's thinning and inner displacements and each slab's far face, which DFT holds as they are. r²SCAN+rVV10 in our DFT code (PAW, 480 eV, dipole correction) relaxed up to 6 Å on each side of the interface, and the same atoms of each slab alone, for up to three pairs of endings. The values are those of the pair with the highest work of separation less the cost of its two cuts, which is the potential's less what the bare slabs gain in DFT. Band edges are those of the unstrained bulk crystals in HSE06, plus any spin–orbit shift from r²SCAN in VASP, lined up by the atoms' potentials in each slab's middle, and followed to the interface along any field there.", "check_against_measurements": {"summary": "The barriers were compared with published measurements on 249 pairs, whatever face was measured and with a pair's two barriers related by its measured gap, and were 0.45 eV off for electrons and 0.53 for holes (root mean square), with the largest misses on wide gaps. Their differences between two substrates under one metal beat predicting none, though for electrons only narrowly without the gaps of over 5 eV, but those between two metals on one substrate didn't: they were 0.44 eV off against 0.38, though 70% of those measured at 0.2 eV or more had the right sign. The works were compared with those of 62 pairs, mostly from liquid drops on ceramics or glass and then raised by 28% (the median by which the solid metals' calculated surface energies exceed their liquids' measured surface tensions), and were 0.76 J/m² too high on average, most of all on nitrides, SiC and diamond, and their differences were worse than predicting none (1.04 against 0.54 J/m²). The dipole is unchecked. Where two metals' barriers were calculated to differ by 0.65 eV or more, the measured difference was typically a third of that, so a ranking of metals is the calculation's, and may not hold in real contacts. The 25 electron barriers that were calculated at 0.6 eV or less, with 1.5 eV or more for holes, were 0.5 eV too low on average. About a fifth of the library was added after this comparison: most of its magnets, ordered alloys and semimetals, every crystal of over 24 atoms, and those with Pr, Nd or a noble gas. Eleven electron barriers with those metals, seven of them Cr's, were then 0.77 eV off, or 0.43 without Cr on BN, which was 2.2 eV too low. Three more were stopped unfinished.", "properties": {"electron barrier": {"bar": "missed, with an error in a change of substrate of 0.63 eV, against a bar of 0.40 and 1.31 for predicting no change", "least_change_taken_as_resolved": "0.65 eV"}, "hole barrier": {"bar": "missed, with an error in a change of substrate of 0.80 eV, against a bar of 0.40 and 1.71 for predicting no change", "least_change_taken_as_resolved": "0.8 eV"}}, "failed": {"a barrier's change between two metals on one substrate": "an error of 0.44 eV, against a bar of 0.40 and 0.38 for predicting no change", "work of separation": "an error in a change of 1.04 J/m², against a bar of 0.45 and 0.54 for predicting no change"}}, "warnings": ["BaSrTi₂O₆ is a small ordered cell, which stands for a crystal whose mixed atoms are usually disordered. Its gap and band edges may differ from a random one's by a few tenths of an eV.", "Nothing tests how far the two crystals would react in time, or whether this interface could be grown. Other faces, endings or oxygen contents can give very different values."], "caution": "Some of these results are doubtful; see the notes after them.", "substrate": {"formula": "BaSrTi2O6", "space_group": "I4mm", "lattice_lengths_A": [5.577, 5.577, 7.928], "face": "(110)", "cells_in_the_ending": 1, "outer_planes_before_relaxing": "Ti₂O₄, BaSrO₂ at 2.0 Å", "on_the_relaxed_bare_face": "each element's outermost atom lies at a depth of 0.0 Å for O, 0.1 Å for Ti, 1.8 Å for Sr and 1.9 Å for Ba", "hse06_gap_eV": 3.31, "r2scan_rvv10_gap_without_spin_orbit_coupling_eV": 2.23, "spin_orbit_coupling_included": true, "bare_ionisation_energy_eV": 7.32, "bare_electron_affinity_eV": 4.01}, "film": {"formula": "Co", "space_group": "Fm-3m", "lattice_lengths_A": [3.502, 3.502, 3.502], "face": "(100)", "cells_in_the_ending": 1, "outer_planes_before_relaxing": "Co, Co at 1.8 Å", "note": "The lattice lengths are the unstrained crystal's, and the bare levels the strained film's.", "bare_work_function_eV": 4.47}, "fit": "5 cells of Co(100) on 1 of BaSrTi₂O₆(110), with [031] along [1-11], in 31.3 Å² and 85 atoms; the film is strained by +1.2% and +0.7% in the plane and −1.1% along its normal", "values": {"electron_barrier_eV": 0.38, "hole_barrier_eV": 2.92, "work_of_separation_J_per_m2": 1.94, "shortest_distance_across_A": 1.96, "interface_dipole_eV": 0.07}, "standard_errors": {"electron_barrier_eV": 0.2, "hole_barrier_eV": 0.2, "interface_dipole_eV": 0.2}, "definitions": {"electron_barrier_eV": "The substrate's conduction edge less the Fermi level.", "hole_barrier_eV": "The Fermi level less the substrate's valence edge.", "work_of_separation_J_per_m2": "The energy to part the interface into two relaxed slabs, with the film still strained.", "shortest_distance_across_A": "The shortest distance between an atom of the substrate and one of the film.", "interface_dipole_eV": "How far joining raises the film's levels against the substrate's, from where a common vacuum level puts them.", "standard_errors": "Rough allowances for tied endings, a field in a slab, charge in r²SCAN's bands or a semimetal's gap on the k-mesh. They aren't statistical, and leave out the method's own error."}, "search": ["the learned potential PET-MAD, with D3's dispersion, relaxed 32 placings of 2 pairs of endings, and has a work of separation of 2.12 J/m² for this one", "BaSrTi₂O₆ ends, before relaxing and in one cell of its face, in Ti₂O₄, BaSrO₂ at 2.0 Å", "BaSrTi₂O₆'s indices are on its ordered cell's axes, and its (110) is the (100) face of its parent perovskite", "the potential has no spin, and was given Ni in place of Co", "in the search, ferromagnetic Co kept its bulk's structure throughout"], "other_endings": ["in the same DFT with BaSrTi₂O₆ ending in BaSrO₂, Ti₂O₄ at 2.0 Å, which ranks 1.22 J/m² behind: electron barrier 1.12 eV, hole barrier 2.18 eV, dipole +2.47 eV and work of separation 0.73 J/m², with a bare ionisation energy of 4.18 eV for BaSrTi₂O₆ and Co–O nearest across (its joined cell's furthest atom, of Sr, moved 0.29 Å)"], "bonding": "shortest distance across 1.96 Å (Co–O, the film's atom first); contacts within 1.17 times their covalent radii and 0.7 Å of both atoms' shortest: Co–O 12.8 per nm² at 1.96–2.00 Å, Co–Ti 3.2 per nm² at 2.33 Å", "structure": {"cell_A": [[5.592, 0.0, 0.0], [-0.029, 5.591, 0.0], [0.0, 0.0, 43.2]], "symbols": "Ba Sr O O O Ti Ti O O O Ba Sr O O O Ti Ti O O O Ba Sr O O O Ti Ti O O O Ba Sr O O O Ti Ti O O O Ba Sr O O O Ti Ti O O O Co Co Co Co Co Co Co Co Co Co Co Co Co Co Co Co Co Co Co Co Co Co Co Co Co Co Co Co Co Co Co Co Co Co Co", "substrate_atoms": 50, "positions_from_the_learned_potential_A": [[2.77, 2.82, 6.56], [0.0, 0.01, 6.84], [2.72, 0.03, 6.57], [5.54, 2.87, 6.57], [1.34, 4.23, 8.51], [2.79, 0.01, 8.47], [-0.01, 2.8, 8.47], [4.12, 4.24, 8.49], [1.35, 1.45, 8.49], [4.15, 1.43, 8.48], [5.57, 0.02, 10.52], [2.78, 2.81, 10.52], [5.51, 2.84, 10.5], [2.75, 0.06, 10.5], [4.13, 1.45, 12.45], [-0.01, 2.79, 12.45], [2.77, 5.59, 12.45], [1.33, 1.46, 12.45], [4.11, 4.25, 12.45], [1.32, 4.25, 12.46], [2.76, 2.82, 14.42], [5.58, 0.01, 14.42], [2.74, 0.05, 14.42], [5.53, 2.85, 14.42], [1.32, 4.25, 16.39], [2.77, 5.59, 16.4], [-0.01, 2.79, 16.4], [4.11, 4.25, 16.4], [1.33, 1.46, 16.4], [4.13, 1.45, 16.4], [5.57, 0.02, 18.37], [2.77, 2.8, 18.37], [5.52, 2.84, 18.37], [2.75, 0.06, 18.37], [4.16, 1.44, 20.34], [5.56, 2.78, 20.3], [2.75, 5.58, 20.32], [1.35, 1.48, 20.34], [4.1, 4.24, 20.33], [1.32, 4.27, 20.35], [2.75, 2.82, 22.29], [5.57, 0.01, 22.28], [2.75, 0.04, 22.33], [5.53, 2.86, 22.3], [1.61, 4.01, 24.4], [2.77, 0.03, 24.3], [5.54, 2.81, 24.22], [4.39, 4.54, 24.35], [1.09, 1.16, 24.33], [3.88, 1.7, 24.4], [4.42, 5.09, 36.64], [3.87, 3.42, 34.91], [4.42, 5.09, 33.18], [3.87, 3.42, 31.44], [4.42, 5.09, 29.71], [3.87, 3.42, 27.98], [4.42, 5.09, 26.25], [5.55, 2.86, 36.64], [5.0, 1.18, 34.91], [5.55, 2.86, 33.18], [5.0, 1.18, 31.44], [5.55, 2.86, 29.71], [5.0, 1.18, 27.98], [5.55, 2.86, 26.25], [2.19, 3.98, 36.64], [1.63, 2.3, 34.91], [2.19, 3.98, 33.18], [1.63, 2.3, 31.44], [2.19, 3.98, 29.71], [1.63, 2.3, 27.98], [2.19, 3.98, 26.25], [3.31, 1.74, 36.64], [2.76, 0.06, 34.91], [3.31, 1.74, 33.18], [2.76, 0.06, 31.44], [3.31, 1.74, 29.71], [2.76, 0.06, 27.98], [3.31, 1.74, 26.25], [1.08, 0.62, 36.64], [0.5, 4.54, 34.91], [1.08, 0.62, 33.18], [0.5, 4.54, 31.44], [1.08, 0.62, 29.71], [0.5, 4.54, 27.98], [1.08, 0.62, 26.25]], "relaxed_positions_A": [[2.77, 2.82, 6.56], [0.0, 0.01, 6.84], [2.72, 0.03, 6.57], [5.54, 2.87, 6.57], [1.34, 4.23, 8.51], [2.79, 0.01, 8.47], [-0.01, 2.8, 8.47], [4.12, 4.24, 8.49], [1.35, 1.45, 8.49], [4.15, 1.43, 8.48], [5.57, 0.02, 10.52], [2.78, 2.81, 10.52], [5.51, 2.84, 10.5], [2.75, 0.06, 10.5], [4.13, 1.45, 12.45], [-0.01, 2.79, 12.45], [2.77, 5.59, 12.45], [1.33, 1.46, 12.45], [4.11, 4.25, 12.45], [1.32, 4.25, 12.46], [2.76, 2.82, 14.42], [5.58, 0.01, 14.42], [2.74, 0.05, 14.42], [5.53, 2.85, 14.42], [1.32, 4.25, 16.39], [2.77, 5.59, 16.4], [-0.01, 2.79, 16.4], [4.11, 4.25, 16.4], [1.33, 1.46, 16.4], [4.13, 1.45, 16.4], [5.57, 0.02, 18.37], [2.77, 2.8, 18.37], [5.52, 2.84, 18.37], [2.75, 0.06, 18.37], [4.16, 1.44, 20.34], [5.57, 2.77, 20.35], [2.76, 5.57, 20.31], [1.35, 1.48, 20.33], [4.1, 4.24, 20.32], [1.32, 4.27, 20.34], [2.75, 2.82, 22.3], [5.57, 0.0, 22.28], [2.76, 0.04, 22.3], [5.53, 2.86, 22.31], [1.58, 4.04, 24.34], [2.77, 0.03, 24.21], [5.55, 2.81, 24.32], [4.36, 4.5, 24.29], [1.12, 1.19, 24.27], [3.91, 1.65, 24.35], [4.41, 5.1, 36.64], [3.86, 3.42, 34.9], [4.41, 5.1, 33.17], [3.86, 3.42, 31.44], [4.4, 5.08, 29.73], [3.78, 3.45, 28.02], [4.42, 4.94, 26.23], [5.54, 2.86, 36.64], [4.99, 1.18, 34.9], [5.54, 2.86, 33.17], [4.99, 1.18, 31.44], [5.54, 2.86, 29.69], [4.97, 1.1, 28.02], [5.54, 2.87, 26.65], [2.18, 3.98, 36.64], [1.63, 2.3, 34.9], [2.18, 3.98, 33.17], [1.63, 2.3, 31.44], [2.17, 3.99, 29.73], [1.7, 2.27, 28.02], [2.03, 3.97, 26.26], [3.31, 1.74, 36.64], [2.76, 0.06, 34.9], [3.31, 1.74, 33.17], [2.76, 0.06, 31.44], [3.32, 1.73, 29.73], [2.76, 0.06, 27.93], [3.46, 1.74, 26.26], [1.08, 0.62, 36.64], [0.5, 4.54, 34.9], [1.08, 0.62, 33.17], [0.5, 4.54, 31.44], [1.1, 0.63, 29.74], [0.53, 4.62, 28.02], [1.08, 0.78, 26.22]], "largest_force_eV_per_A": 0.034}, "notes_on_the_results": {"known_limit": "Against measurements of liquid metals on crystals with a gap, this method's works of separation did worse than predicting no change. They are those of ideal, clean faces, and can be many times the measured ones, above all on diamond, SiC and nitrides. Our DFT code often warns that a k-mesh, which is shifted off Γ, lacks the crystal's symmetry. For 107 bulk crystals with that warning, the HSE06 gaps were within 0.1 eV of VASP's. Its effect on the slabs is untested. ", "warnings": ["The Fermi level has reached r²SCAN's own conduction band, whose carriers hold it back, so the barriers are less sure. The edges are read just behind the relaxed atoms."]}, "run_times": ["structure search with the learned potential PET-MAD and D3 (85 atoms): 149 s on 16 vCPUs (AMD EPYC).", "r²SCAN+rVV10 potentials and edges of a bulk crystal in our DFT code (10 atoms): 10 s on 16 vCPUs (AMD EPYC).", "HSE06 band edges of a bulk crystal in our DFT code (10 atoms): 11 s on 16 vCPUs (AMD EPYC).", "r²SCAN+rVV10 relaxation of a slab in our DFT code, 5 runs (35 to 85 atoms): 67 to 1,853 s each on 16 vCPUs (Intel Xeon).", "r²SCAN+rVV10 single point of a slab in our DFT code, 5 runs (35 to 85 atoms): 75 to 590 s each on 16 vCPUs (Intel Xeon)."]}